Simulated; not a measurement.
{"formula": "OsF7", "space_group": "P-1", "property": "Bader charges", "method": {"name": "r²SCAN+rVV10, with Bader's analysis of the density", "program": "our DFT code", "known_error": "In our tests on over 100 crystals, our DFT code's and VASP's mean charges of an element differed by 0.01 e in the median, and by about 0.3 e at most, in perchlorates, where our DFT code's match a calculation with all the electrons."}, "notes": ["A Bader charge is not an oxidation state: in a salt it's usually smaller, and in an alloy it also counts how the atoms share the space.", "Our own script averages the atoms' charges, and gives any maximum of the density on a bond between two like atoms of a non-metal or metalloid to those atoms.", "The values leave out spin–orbit coupling.", "The remaining notes are on the crystal's structure and ground state.", "The ground state's two gaps alone don't show whether spin–orbit coupling has inverted the bands.", "Without a U, the gap in r²SCAN+rVV10 of a compound with moments on an open d shell can be several times too narrow.", "The magnetic orders were compared without spin–orbit coupling, which is strong on Os, and can change which is lowest.", "r²SCAN+rVV10 can choose the wrong magnetic order, or give one to a crystal that really has none."], "caution": "The crystal's structure or ground state is in some doubt; see the notes after the results.", "values": {"mean_charges_e": {"Os": 3.23, "F": -0.46}, "mean_basin_volumes_Å3": {"Os": 8.3, "F": 13.4}}, "structure": {"cell": {"a": 4.98, "b": 4.989, "c": 9.329, "alpha": 84.5, "beta": 103.17, "gamma": 115.04}, "sites": [["Os", "2i", 0.2077, 0.3359, 0.2465], ["F", "2i", -0.0075, 0.4119, 0.7929], ["F", "2i", 0.01, 0.7205, 0.6085], ["F", "2i", 0.4247, 0.1827, 0.169], ["F", "2i", 0.1302, 0.9494, 0.8629], ["F", "2i", 0.3126, 0.553, 0.0785], ["F", "2i", 0.2977, 0.0706, 0.3853], ["F", "2i", 0.5461, 0.6255, 0.3524]], "relaxed_in": "r²SCAN+rVV10", "starting_structure": "a guess, made by putting other elements into another crystal's structure, and relaxing or resizing it with learned potentials"}, "ground_state": {"method": "r²SCAN+rVV10", "program": "our DFT code", "energy_above_hull_meV_per_atom": 0, "magnetic_order": "antiferromagnetic", "kind_of_order_is_decided_in_this_method": false}, "notes_on_the_results": {"notes": ["The remaining notes are on the crystal's structure and ground state.", "The crystal's relaxation moved far from the starting structure.", "The magnetic order is undecided, since the lowest states are too close to rank with confidence."]}, "run_times": {"this_property": ["Our DFT code, r²SCAN+rVV10 single point with Bader charges (32 atoms, 252 k-points, spin-polarised): 9.3 min on 16 vCPUs (Intel Xeon)."]}}